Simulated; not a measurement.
{"formula": "Lu6IrO12", "space_group": "R-3", "property": "phonon spectrum", "method": {"name": "harmonic phonons by finite displacements in r²SCAN", "program": "The DFT code for the forces and phonopy 4.13 for the interpolation, with our own scripts for the force constants and sums", "known_error": "In our tests of r²SCAN on magnetic insulators, mostly with a U, the highest optical frequency at Γ, without any longitudinal shift, was typically 1% from the measured one and at worst 35% (17 crystals), and the entropy, which lacks the spins' part, up to 22% too low (4)."}, "notes": ["Those differ slightly, which adds to the error of any difference between the runs, and can by itself fail a check.", "The force constants are from frozen waves at 8 distinct wavevectors, on a superlattice that is at least 12 Å across.", "Its magnetic state has less symmetry than its space group, as has any distortion that comes with it, which can split modes, and where it makes two kinds of one named point, the softer is listed.", "The LO–TO splitting is from Born charges and ε∞ found by perturbation theory with PBEsol+U, on the crystal as relaxed in PBEsol+U, with a U of 2.5 eV on Ir, so the longitudinal modes and the highest frequency are less sure than the rest.", "The sums over the modes are given whether or not the crystal survives to each temperature, and leave out anharmonicity, thermal expansion and the spins' part.", "An instability between the calculated wavevectors could be missed, as could a weak one to a uniform strain.", "The Debye temperature is that of a Debye spectrum with the same mean frequency, and can lie far from the usual one, which rests on the sound waves.", "The dispersion's lines are in the reciprocal axes of the conventional cell, and run from Γ up to the wave that doubles the primitive cell. A point with * is interpolated, which is least sure for the lowest branches, and can make a real mode imaginary. At ζ = 0 the longitudinal modes have their shift for that direction. The moments make some equivalent directions unlike. Each line is only one of those, and its indices don't say which.", "Wavevectors q are in the reciprocal axes of the conventional cell. After ≡ comes the shortest equivalent one.", "The values leave out spin–orbit coupling.", "The remaining notes are on the crystal's structure and ground state.", "With spin–orbit coupling a gap in r²SCAN is usually too narrow, so it needn't be nearer the real one than the gap without.", "The magnetic orders were compared without spin–orbit coupling, which is strong on Ir, and can change which is lowest.", "r²SCAN can choose the wrong magnetic order, or give one to a crystal that really has none."], "caution": "The crystal's structure or ground state is in some doubt; see the notes after the results.", "structure": {"cell": {"a": 9.59, "c": 9.107}, "sites": [["Lu", "18f", 0.0408, 0.2541, 0.6431], ["Ir", "3a", 0, 0, 0], ["O", "18f", 0.0311, 0.2217, 0.399], ["O", "18f", 0.0381, 0.1879, 0.8871]], "relaxed_in": "r²SCAN", "starting_structure": "a guess, made by putting other elements into another crystal's structure, and relaxing or resizing it with learned potentials"}, "values": {"has_imaginary_modes": false, "highest_frequency_cm-1": 715, "optical_frequencies_at_gamma_cm-1": [83, 83, 94, 106, 106, 108, 117, 117, 124, 142, 142, 152, 156, 165, 165, 183, 188, 188, 240, 246, 246, 276, 276, 280, 344, 344, 344, 352, 352, 360, 382, 382, 386, 396, 396, 400, 419, 422, 422, 438, 438, 488, 528, 558, 563, 563, 581, 581, 596, 596, 600, 659, 659, 714], "frequencies_at_zone_boundary_cm-1": {"q = (0, 1/2, 1) ≡ (1/2, 1/2, 0)": [51, 72, 83, 84, 91, 92, 100, 101, 113, 117, 117, 126, 127, 141, 147, 150, 159, 173, 182, 191, 198, 204, 217, 244, 287, 304, 314, 331, 336, 337, 347, 348, 360, 377, 379, 392, 394, 412, 413, 423, 429, 459, 469, 475, 491, 532, 548, 556, 556, 579, 585, 618, 634, 643, 647, 691, 706], "q = (1/2, 0, 1/2)": [66, 67, 67, 73, 88, 90, 95, 102, 110, 117, 119, 126, 132, 137, 140, 156, 163, 173, 182, 190, 204, 210, 242, 246, 277, 290, 316, 332, 336, 340, 348, 360, 360, 371, 379, 392, 392, 411, 413, 424, 440, 450, 456, 482, 511, 519, 539, 560, 568, 574, 593, 611, 612, 643, 648, 683, 710], "q = (0, 0, 3/2) ≡ (0, 1, 1/2)": [71, 71, 73, 95, 100, 100, 107, 107, 110, 110, 111, 125, 125, 125, 150, 150, 165, 176, 182, 182, 197, 199, 222, 222, 281, 281, 320, 331, 331, 337, 351, 351, 359, 382, 382, 400, 404, 404, 406, 434, 434, 455, 468, 468, 489, 545, 545, 549, 549, 573, 588, 618, 650, 650, 672, 672, 700]}, "dispersion_cm-1": {"(ζ, 0, 0)": {"ζ = 0": [0, 0, 0, 83, 83, 94, 106, 108, 111, 117, 117, 124, 142, 152, 156, 156, 165, 172, 183, 188, 188, 240, 246, 246, 276, 278, 280, 344, 344, 344, 352, 360, 376, 382, 386, 396, 396, 400, 410, 419, 422, 422, 438, 488, 500, 528, 558, 563, 575, 581, 581, 596, 600, 641, 659, 659, 714], "ζ = 3/4*": [63, 70, 79, 84, 87, 92, 97, 102, 115, 117, 119, 124, 132, 137, 149, 156, 159, 163, 186, 189, 201, 204, 224, 233, 295, 309, 315, 330, 333, 339, 344, 347, 365, 375, 382, 386, 397, 407, 418, 425, 435, 455, 461, 473, 486, 539, 545, 554, 558, 582, 585, 613, 633, 645, 661, 679, 709], "ζ = 3/2": [51, 72, 83, 84, 91, 92, 100, 101, 113, 117, 117, 126, 127, 141, 147, 150, 159, 173, 182, 191, 198, 204, 217, 244, 287, 304, 314, 331, 336, 337, 347, 348, 360, 377, 379, 392, 394, 412, 413, 423, 429, 459, 469, 475, 491, 532, 548, 556, 556, 579, 585, 618, 634, 643, 647, 691, 706]}, "(ζ, ζ, 0)": {"ζ = 0": [0, 0, 0, 83, 83, 94, 106, 108, 111, 117, 117, 124, 142, 152, 156, 156, 165, 172, 183, 188, 188, 240, 246, 246, 276, 278, 280, 344, 344, 344, 352, 360, 376, 382, 386, 396, 396, 400, 410, 419, 422, 422, 438, 488, 500, 528, 558, 563, 575, 581, 581, 596, 600, 641, 659, 659, 714], "ζ = 1/3*": [46, 62, 80, 85, 87, 94, 100, 105, 109, 114, 121, 122, 129, 135, 149, 155, 162, 173, 181, 188, 203, 211, 225, 245, 286, 299, 307, 328, 338, 340, 343, 354, 362, 373, 381, 393, 401, 406, 413, 421, 431, 447, 471, 476, 498, 528, 548, 550, 563, 572, 591, 615, 628, 639, 655, 677, 713], "ζ = 1/2": [51, 72, 83, 84, 91, 92, 100, 101, 113, 117, 117, 126, 127, 141, 147, 150, 159, 173, 182, 191, 198, 204, 217, 244, 287, 304, 314, 331, 336, 337, 347, 348, 360, 377, 379, 392, 394, 412, 413, 423, 429, 459, 469, 475, 491, 532, 548, 556, 556, 579, 585, 618, 634, 643, 647, 691, 706]}, "(0, 0, ζ)": {"ζ = 0": [0, 0, 0, 83, 83, 94, 106, 106, 108, 117, 117, 124, 142, 142, 156, 157, 165, 165, 183, 188, 188, 240, 246, 246, 276, 276, 303, 344, 344, 352, 352, 360, 378, 382, 382, 396, 396, 400, 415, 422, 422, 438, 438, 465, 488, 550, 558, 563, 563, 581, 581, 596, 596, 627, 659, 659, 714], "ζ = 3/4*": [68, 68, 72, 84, 84, 92, 93, 93, 119, 119, 128, 131, 135, 135, 141, 151, 160, 160, 192, 192, 195, 214, 228, 228, 303, 303, 326, 336, 336, 342, 345, 345, 374, 374, 374, 390, 401, 401, 425, 426, 426, 446, 469, 469, 474, 548, 548, 562, 563, 573, 579, 616, 629, 629, 672, 672, 706], "ζ = 3/2": [71, 71, 73, 95, 100, 100, 107, 107, 110, 110, 111, 125, 125, 125, 150, 150, 165, 176, 182, 182, 197, 199, 222, 222, 281, 281, 320, 331, 331, 337, 351, 351, 359, 382, 382, 400, 404, 404, 406, 434, 434, 455, 468, 468, 489, 545, 545, 549, 549, 573, 588, 618, 650, 650, 672, 672, 700]}}, "density_of_states": {"bin_width_cm-1": 40, "percent_of_modes": [0, 5, 13, 10, 7, 5, 2, 5, 9, 8, 8, 5, 2, 6, 5, 4, 4, 2]}, "mean_frequency_cm-1": 327, "mean_frequency_by_element_cm-1": {"Lu": 135, "Ir": 202, "O": 433}, "debye_temperature_of_the_mean_frequency_K": 627, "widest_gap_cm-1": 30, "branch_groups": [{"branches": 24, "range_cm-1": [0, 246], "kinetic_energy_percent": {"Lu": 72, "O": 18}}, {"branches": 32, "range_cm-1": [276, 691], "kinetic_energy_percent": {"O": 96}}, {"branches": 1, "range_cm-1": [700, 715], "kinetic_energy_percent": {"O": 100}}], "zero_point_energy_meV_per_atom": 60.8, "vibrational_free_energy_meV_per_atom": {"50 K": 61, "100 K": 58, "200 K": 47, "298 K": 29, "600 K": -66, "1000 K": -248}, "vibrational_entropy_J_per_K_mol_atoms": {"50 K": 1.9, "100 K": 6.2, "200 K": 14.8, "298 K": 22.0, "600 K": 37.2, "1000 K": 49.5}, "isochoric_heat_capacity_J_per_K_mol_atoms": {"50 K": 3.9, "100 K": 8.9, "200 K": 16.0, "298 K": 19.7, "600 K": 23.4, "1000 K": 24.3}, "isochoric_specific_heat_at_298_K_J_per_g_K": 0.261, "mean_on_site_force_constant_N_per_m": {"Lu": 242, "Ir": 691, "O": 197}, "rms_displacement_along_one_axis_at_298_K_Å": {"Lu": 0.066, "Ir": 0.052, "O": 0.078}, "rms_displacement_along_one_axis_at_0_K_Å": {"Lu": 0.03, "Ir": 0.025, "O": 0.054}, "rms_displacement_by_axis_at_298_K_Å": {"Lu": {"c": 0.063, "perpendicular to c": 0.067}, "Ir": {"c": 0.052, "perpendicular to c": 0.052}, "O": {"c": 0.075, "perpendicular to c": 0.079}}}, "ground_state": {"method": "r²SCAN", "program": "dft", "energy_above_hull_meV_per_atom": 0, "magnetic_order": "antiferromagnetic"}, "notes_on_the_results": {"notes": ["The optical frequencies at Γ are without the shift of the longitudinal modes, which takes none above the highest.", "The zone's boundary is listed only where a wave doubles the cell. The softest mode there has 87% of its kinetic energy on Lu and 13% on O, and moves the atoms mostly perpendicular to c.", "The forces are those of its calculated antiferromagnetic order at 0 K.", "The remaining notes are on the crystal's structure and ground state.", "The ground state's band edges weren't searched for again with spin–orbit coupling, so its gap with that may be too wide.", "Without a U, the gap in r²SCAN of a compound with moments on an open d shell can be several times too narrow."]}, "run_times": {"this_property": ["r²SCAN single point, 91 runs (38 atoms, 144 k-points, spin-polarised): 2.7 to 7.0 min each on 16 vCPUs (AMD EPYC), summing to 5.5 h.", "r²SCAN single point, 60 runs (76 atoms, 72 k-points, spin-polarised): 4.1 to 6.7 min each on 32 vCPUs (AMD EPYC), summing to 5.2 h.", "r²SCAN single point, 120 runs (76 atoms, 72 k-points, spin-polarised): 71 min to 3.0 h each on 16 vCPUs, summing to 183 h.", "PBEsol+U single point, 3 runs (38 atoms, spin-polarised): from 21 s (24 k-points) to 77 s (100 k-points) on 16 vCPUs (AMD EPYC), summing to 2.8 min.", "PBEsol+U relaxation (38 atoms, 40 k-points, spin-polarised, 5 steps): 42 s on 16 vCPUs (AMD EPYC).", "PBEsol+U single point with band energies, 3 runs (38 atoms, 100 k-points, spin-polarised): from 88 s (bands at 38 k-points) to 2.5 min (bands at 85 k-points) on 16 vCPUs (AMD EPYC), summing to 5.9 min.", "PBEsol+U DFPT permittivity and Born charges with their ground state (38 atoms, 100 k-points, spin-polarised): 3.9 h on 32 vCPUs (Intel Xeon).", "phonopy, phonon spectrum and thermal properties from given force constants (19 atoms): 28 s on 4 vCPUs (Intel Xeon).", "phonopy, phonon density of states from given force constants (19 atoms): 11 s on 4 vCPUs (Intel Xeon).", "phonopy, phonon dispersion from given force constants (19 atoms): 2 s on 4 vCPUs (Intel Xeon).", "Together these used 3314 vCPU-hours."]}}